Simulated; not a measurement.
{"series": "Reactions with Al(CH3)2Cl in the gas: exchange of ligands, by its Al–Cl, at a precursor's CH2CHCH2", "what_changes": "the precursor, which may be a fragment of one or the product of its earlier exchanges, and may never have been made", "about": "These values are gathered from the members' own records, and the series may have further members that aren't given here. A pair of members is compared in the methods that have both. The methods disagree on it if two put it in opposite orders, each by more than any stated margin, and it's otherwise too close to tell if one is within that margin. Signs are counted likewise. A percentage is null where the mean size is within the margin. Agreement between methods doesn't show that they're right.", "quantities": [{"quantity": "the reaction's enthalpy at 298 K, in kJ/mol", "methods_and_checks": ["Single points in def2-TZVPD in PySCF, on ωB97X-D3(BJ) structures (or in a few cases ωB97X-V's) that the learned potential OrbMol-v2 proposed, with harmonic thermal terms. Each is one reaction of free molecules in the gas, which was listed by rule, and the pair may react faster in another way. Against measurements on small molecules, ωB97M-V missed three of our five marks. Its reaction enthalpies are off by 7 kJ/mol on average (8%) in 27 cases with no transition metal, which passed, and by 20 (24%) in 14 with one, which missed. Its 16 rates of abstraction are off threefold on average, which passed. Its 12 other rates are off twentyfold, and their changes between like cases by 106%, which missed. The worst are its only two of transition metals: Ti(NMe2)4 with NH3 is ten million times too slow, for no known reason, and Fe(CO)4 with H2, which changes spin, 20,000 times too fast. Its 20 activation energies are off by 7 kJ/mol (42%), which missed. In that order CCSD(T), which lacks that Ti case, is off by 6%, 16%, elevenfold, eightfold and 21%. Four more cases have no calculated rate. Nearly all the rates are of silanes and germanes, and none is of Mo, W, Ru, Rh or Ir, nor of an exchange between centres, a silylation, an addition to an oxo or a transfer of O."], "members": [{"member": "Co(CH2CHCH2)(CO)3 + Al(CH3)2Cl → CoCl(CO)3 + Al(CH2CHCH2)(CH3)2 (CoCl(CO)3 as a triplet)", "note": "Its own record has doubts.", "ωB97M-V": 74.2, "PW6B95-D3(BJ)": 78.5, "PBE0-D3(BJ)": 88.8, "r²SCAN-D4": 147.6}, {"member": "Mo(CH2CHCH2)Cp(CO)2 + Al(CH3)2Cl → MoCpCl(CO)2 + Al(CH2CHCH2)(CH3)2 (Cp is cyclopentadienyl, C5H5)", "note": "Its own record has doubts.", "ωB97M-V": 171.7, "PW6B95-D3(BJ)": 173.2, "PBE0-D3(BJ)": 178.8, "r²SCAN-D4": 171.3}, {"member": "Ni(CH2CHCH2)Cp + Al(CH3)2Cl → NiCpCl + Al(CH2CHCH2)(CH3)2 (Cp is cyclopentadienyl, C5H5) (NiCpCl as a triplet)", "note": "Its own record has doubts.", "ωB97M-V": 82.0, "PW6B95-D3(BJ)": 77.6, "PBE0-D3(BJ)": 77.0, "r²SCAN-D4": 117.7}, {"member": "Rh(CH2CHCH2)3 + Al(CH3)2Cl → Rh(CH2CHCH2)2Cl + Al(CH2CHCH2)(CH3)2", "ωB97M-V": 114.4, "PW6B95-D3(BJ)": 107.8, "PBE0-D3(BJ)": 111.5, "r²SCAN-D4": 113.8}], "agreement": {"margin": 4.0, "all methods": {"on_each_member's_sign": {"agree": 4, "disagree": 0}, "on_each_pair's_order": {"agree": 3, "disagree": 2, "too_close_to_tell": 1}}, "PW6B95-D3(BJ) against ωB97M-V": {"on_each_member's_sign": {"agree": 4, "disagree": 0}, "on_each_pair's_order": {"agree": 5, "disagree": 0, "too_close_to_tell": 1}, "mean_difference": -1.3, "mean_absolute_difference_as_percent_of_the_mean_size": 3.8, "mean_absolute_difference_in_changes_between_members_as_percent_of_their_mean_size": 11.9}, "PBE0-D3(BJ) against ωB97M-V": {"on_each_member's_sign": {"agree": 4, "disagree": 0}, "on_each_pair's_order": {"agree": 5, "disagree": 1}, "mean_difference": 3.45, "mean_absolute_difference_as_percent_of_the_mean_size": 6.7, "mean_absolute_difference_in_changes_between_members_as_percent_of_their_mean_size": 21.2}, "r²SCAN-D4 against ωB97M-V": {"on_each_member's_sign": {"agree": 4, "disagree": 0}, "on_each_pair's_order": {"agree": 3, "disagree": 2, "too_close_to_tell": 1}, "mean_difference": 27.0, "mean_absolute_difference_as_percent_of_the_mean_size": 24.9, "mean_absolute_difference_in_changes_between_members_as_percent_of_their_mean_size": 79.4}}}, {"quantity": "the enthalpy of the fastest path's highest saddle over the free reactants at 298 K, in kJ/mol", "methods_and_checks": ["Single points in def2-TZVPD in PySCF, on ωB97X-D3(BJ) structures (or in a few cases ωB97X-V's) that the learned potential OrbMol-v2 proposed, with harmonic thermal terms. Each is one reaction of free molecules in the gas, which was listed by rule, and the pair may react faster in another way. Against measurements on small molecules, ωB97M-V missed three of our five marks. Its reaction enthalpies are off by 7 kJ/mol on average (8%) in 27 cases with no transition metal, which passed, and by 20 (24%) in 14 with one, which missed. Its 16 rates of abstraction are off threefold on average, which passed. Its 12 other rates are off twentyfold, and their changes between like cases by 106%, which missed. The worst are its only two of transition metals: Ti(NMe2)4 with NH3 is ten million times too slow, for no known reason, and Fe(CO)4 with H2, which changes spin, 20,000 times too fast. Its 20 activation energies are off by 7 kJ/mol (42%), which missed. In that order CCSD(T), which lacks that Ti case, is off by 6%, 16%, elevenfold, eightfold and 21%. Four more cases have no calculated rate. Nearly all the rates are of silanes and germanes, and none is of Mo, W, Ru, Rh or Ir, nor of an exchange between centres, a silylation, an addition to an oxo or a transfer of O."], "members": [{"member": "Mo(CH2CHCH2)Cp(CO)2 + Al(CH3)2Cl → MoCpCl(CO)2 + Al(CH2CHCH2)(CH3)2 (Cp is cyclopentadienyl, C5H5)", "note": "Its own record has doubts.", "ωB97M-V": 93.3, "PW6B95-D3(BJ)": 90.3, "PBE0-D3(BJ)": 97.5, "r²SCAN-D4": 92.7}, {"member": "Rh(CH2CHCH2)3 + Al(CH3)2Cl → Rh(CH2CHCH2)2Cl + Al(CH2CHCH2)(CH3)2", "ωB97M-V": 14.6, "PW6B95-D3(BJ)": 7.6, "PBE0-D3(BJ)": 12.2, "r²SCAN-D4": 10.3}], "agreement": {"margin": 4.0, "all methods": {"on_each_member's_sign": {"agree": 2, "disagree": 0}, "on_each_pair's_order": {"agree": 1, "disagree": 0}}, "PW6B95-D3(BJ) against ωB97M-V": {"on_each_member's_sign": {"agree": 2, "disagree": 0}, "on_each_pair's_order": {"agree": 1, "disagree": 0}, "mean_difference": -5.0, "mean_absolute_difference_as_percent_of_the_mean_size": 9.3, "mean_absolute_difference_in_changes_between_members_as_percent_of_their_mean_size": 5.1}, "PBE0-D3(BJ) against ωB97M-V": {"on_each_member's_sign": {"agree": 2, "disagree": 0}, "on_each_pair's_order": {"agree": 1, "disagree": 0}, "mean_difference": 0.9, "mean_absolute_difference_as_percent_of_the_mean_size": 6.1, "mean_absolute_difference_in_changes_between_members_as_percent_of_their_mean_size": 8.4}, "r²SCAN-D4 against ωB97M-V": {"on_each_member's_sign": {"agree": 2, "disagree": 0}, "on_each_pair's_order": {"agree": 1, "disagree": 0}, "mean_difference": -2.45, "mean_absolute_difference_as_percent_of_the_mean_size": 4.5, "mean_absolute_difference_in_changes_between_members_as_percent_of_their_mean_size": 4.7}}}]}